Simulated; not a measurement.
{"film": "amorphous InGaZnO₄ of low density (4.75 g/cm³)", "defect": "an added N₂ molecule", "series": "N₂ molecules in amorphous InGaZnO₄ of low density (4.75 g/cm³), from site to site", "method": "Plane-wave PAW DFT in our DFT code, at the one k-point (¼, ¼, ¼) and at the film's own fixed lattice. r²SCAN found the structures, with the middle of a smooth cutoff at 330 eV in the searches and then at 540 eV. HSE06, DD-PBE0 and HISS are single points at those structures, at 510 eV. DD-PBE0 has 1/ε∞ = 0.337 of exact exchange, by the film's calculated ε∞, and HISS is a double range-separated hybrid. An even number of electrons was relaxed without spin, and then tested for a lower magnetic state in r²SCAN, but not in the hybrids. \"HSE06, relaxed\" is no single point, but has each structure converged again in HSE06. At each charge DFT relaxed starting structures about the site. Where a first round of those gave a form of the wanted sort, with an even number of electrons, a learned potential proposed more. The lowest form of that sort was taken, which needn't be the lowest in the cell. Where hops were searched, it then settled, step by step, into any lower minimum that it reaches with its charge kept, either over less than 0.2 eV or, if that minimum is no hop away, by a way no higher than its lowest hop. The film wasn't annealed about it. Only whole, neutral N₂ was searched. The first starts lay within about 3.5 Å of the chosen O, and were followed wherever they relaxed to. No dispersion correction was added, which would lower a molecule's energy in the film. Its turning and rattling are treated as harmonic vibrations, which is crude in a wide void. A formation energy counts from the free molecule at rest. The edges are from a 2×2×2 mesh through Γ. Electrons that spread over more than a quarter of the atoms are the band's, and give no value. Atoms' charges and spins, lengths and harmonic wavenumbers are r²SCAN's, the last with all but the defect's own atoms held. A free energy adds the ideal gases, those atoms' modes and an O₂'s spin states, less the chosen O's three modes for each O of the film that those atoms include or replace, and no other change in the film's vibrations or edges. To see whether the glass itself had relaxed, each of r²SCAN's forms was undone and relaxed, which can miss a gain. A form one hop away wasn't, and may include one. It's the end of a hop that was recorded, and others may end lower. In, Ga and Zn count as bonded to O, F or N within 2.65, 2.35 and 2.5 Å, and to Cl within 0.35 more. Two anions are bonded within 2.1 Å, or 2.3 with Cl. A metal's count of O leaves out an added O₂. Its bond to O is broken or made if it passes that length by 0.15 Å on both sides. Coordinates are in Å from the middle of the defect's anions, or from the O that has most of a lone hole, as are a form's distances to the chosen site and to other forms. The film's change leaves out any atom that is added or taken out, with its bonds.", "film's_making": "The film is modelled by 8 cubic, periodic and stoichiometric cells of 168 atoms, with no surface and no hydrogen of their own. A learned potential cooled each from a melt, at 10 K/ps from 1,900 to 700 K, in a swollen box that it then released, which left it less dense, with wider voids. r²SCAN relaxed the cells to zero pressure, though a cube keeps a shear stress of about 1 GPa, and aged them: it put a vacancy (neutral, and +2) or a proton at each O, or a hydride beside each metal atom, relaxed, undid that and relaxed again, and kept any form that was over 0.04 eV lower with no O–O or metal–metal bond. A wider search can still find lower ones. A sputtered or ALD film isn't made so, and its structure may differ.", "known_errors": "At 30 sites of ten such defects in three compositions, r²SCAN's search was repeated with up to twice the starts and other random shakes. Of their 55 forms, 51 kept their energy within 0.05 eV. The other four differed by 0.3 to 0.5 eV (20 to 35% of r²SCAN's mean gap), two each way, so a search can miss a lower form. In cells four times as large, relaxed again in r²SCAN at the lower cutoff and with no new search, 55 formation energies moved by 0.13 eV, and 39 levels by 0.12 (root mean squares; both about 9% of that gap). Those of charged added O, of two holes and of two trapped electrons moved by up to 0.5. At the same structures, 16 r²SCAN levels differed in VASP by 0.04 eV, and 47 formation energies by 0.08 (root mean squares; 3 and 6% of that gap).", "lab_check": "No energy or level of this defect in an amorphous film was compared with a measurement, so those and their trends with composition are unchecked.", "cell": {"atoms": "In24 Ga24 Zn24 O96", "side_Å": 13.74, "film's_density_g/cm³": 4.75}, "site": "cell 7, site 146, an O that was chosen beside its cell's widest void", "cell's_gap_eV": {"r²SCAN": 1.6, "HSE06": 2.69, "DD-PBE0": 4.22, "HISS": 3.55, "HSE06, relaxed": 2.76}, "charges": [{"charge": "0", "starting_structures": "27", "it_is": "an N₂ molecule", "bonds": ["N–N at 1.092 Å"], "its_anions": [{"atom": "N", "its_metals_(and_how_many_O_each_has)": "none", "Bader_charge_e": 0.08}, {"atom": "N", "its_metals_(and_how_many_O_each_has)": "Zn at 2.39 Å (4 O)", "Bader_charge_e": -0.07}], "from_the_chosen_site_Å": 4.26, "film's_change": {"furthest_move": "Zn by 0.15 Å"}, "atoms_within_3.5_Å_xyz": "N -0.46 0.27 -0.11; N 0.46 -0.27 0.11; Zn 2.68 -1.12 0.37", "its_own_atoms'_wavenumbers_cm⁻¹": [2428, 156, 125, 86, 46, 26], "formation_energy_eV": {"r²SCAN": -0.22, "HSE06": -0.12, "DD-PBE0": -0.11, "HISS": -0.13, "HSE06, relaxed": -0.13}, "to_add_for_a_free_energy_eV": {"against": "1 bar of N₂", "100 °C": 0.45}}], "note_on_the_runs": "A run of rough relaxations has up to four, with the time of all and the steps of the longest.", "run_times": ["rough r²SCAN relaxations of a search, in our DFT code, 8 runs (168 to 170 atoms): 100 to 2,019 s each on 4 vCPUs (AMD EPYC, Intel Xeon).", "relaxations with a learned potential, and not DFT (170 atoms): 7 s on one shared H100.", "r²SCAN relaxation and single point, in our DFT code (170 atoms): 379 s on 8 vCPUs (Intel Xeon).", "single points in HSE06, DD-PBE0, HISS, with the search for lower states, in our DFT code (170 atoms): 48 s on one H100.", "HSE06 relaxation and single point, in our DFT code (170 atoms): 40 s on one H100.", "r²SCAN force constants by finite differences, in our DFT code, 2 runs (168 to 170 atoms): 392 to 1,652 s each on 8 vCPUs (Intel Xeon).", "the molecule N₂ in each method, with its modes, in our DFT code (2 atoms): 230 s on 8 vCPUs (AMD EPYC).", "rough r²SCAN relaxations of a search, in our DFT code (168 atoms): 10 s on one H200.", "r²SCAN relaxation and single point, in our DFT code (168 atoms): 15 s on one H100.", "single points in HSE06, DD-PBE0, HISS, with the search for lower states, in our DFT code (168 atoms): 43 s on one H200.", "HSE06 relaxation and single point, in our DFT code (168 atoms): 26 s on one H200.", "single points in r²SCAN, HSE06, DD-PBE0, HISS, with the search for lower states, in our DFT code (168 atoms): 132 s on one H200.", "single points in HSE06, with the search for lower states, in our DFT code (168 atoms): 40 s on one H200."]}